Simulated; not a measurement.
{"series": "Adsorption of ammonia and the methylamines on hydroxylated monoclinic ZrO₂(-111), with 4.5 bridging OH per nm²", "what_changes": "the number of methyl groups", "about": "These values are gathered from the members' own records, and the series may have further members that aren't given here. A pair of members is compared in the methods that have both. The methods disagree on it if two put it in opposite orders, each by more than any stated margin, and it's otherwise too close to tell if one is within that margin. Signs are counted likewise. A percentage is null where the mean size is within the margin. Agreement between methods doesn't show that they're right.", "quantities": [{"quantity": "adsorption energy, in eV", "methods_and_checks": ["Plane-wave PAW DFT, with one adsorbate in a periodic slab's cell. A learned potential proposed the poses, r²SCAN+rVV10 relaxed the best, and the other functionals took its lowest structure, which they relaxed again on metals and left as it was elsewhere, so another form may be lower in them. Each value is for the lowest structure found in which the adsorbate stays whole, counted from the clean slab and the free adsorbate, and is negative for binding. A member that reacted in every start, or in effect in its lowest structure, is missing. Reactions weren't searched for and no barrier was calculated, so a member with no remark on a lower product may be only metastable too. Members can also differ in their cell, as each one's coverage shows, and unlike surfaces in their slab's thickness and in how fully they're ended."], "members": [{"member": "NH3", "note": "0.8 per nm²; N bonded to the surface's Zr at 2.40 Å, hydrogen-bonded, with 1 Zr–O bond of the slab opened; its class is unchecked against measurements", "r²SCAN+rVV10": -1.26, "rev-vdW-DF2": -1.18, "RPBE-D3": -1.2, "HSE06-D3": -1.32, "ωB97M-V": -1.26}, {"member": "MeNH2", "note": "0.8 per nm²; N bonded to the surface's Zr at 2.37 Å, hydrogen-bonded, with 1 Zr–O bond of the slab opened; its class is unchecked against measurements", "r²SCAN+rVV10": -1.36, "rev-vdW-DF2": -1.26, "RPBE-D3": -1.29, "HSE06-D3": -1.45, "ωB97M-V": -1.34}, {"member": "HNMe2", "note": "0.8 per nm²; N bonded to the surface's Zr at 2.46 Å; its class is unchecked against measurements", "r²SCAN+rVV10": -1.37, "rev-vdW-DF2": -1.22, "RPBE-D3": -1.24, "HSE06-D3": -1.4, "ωB97M-V": -1.44}, {"member": "NMe3", "note": "0.8 per nm²; N bonded to the surface's Zr at 2.57 Å; its class is unchecked against measurements", "r²SCAN+rVV10": -1.15, "rev-vdW-DF2": -0.96, "RPBE-D3": -1.02, "HSE06-D3": -1.2, "ωB97M-V": -1.24}], "agreement": {"margin": 0.05, "all methods": {"on_each_member's_sign": {"agree": 4, "disagree": 0}, "on_each_pair's_order": {"agree": 3, "disagree": 0, "too_close_to_tell": 3}}, "rev-vdW-DF2 against r²SCAN+rVV10": {"on_each_member's_sign": {"agree": 4, "disagree": 0}, "on_each_pair's_order": {"agree": 4, "disagree": 0, "too_close_to_tell": 2}, "mean_difference": 0.13, "mean_absolute_difference_as_percent_of_the_mean_size": 10.1, "mean_absolute_difference_in_changes_between_members_as_percent_of_their_mean_size": 50.0}, "RPBE-D3 against r²SCAN+rVV10": {"on_each_member's_sign": {"agree": 4, "disagree": 0}, "on_each_pair's_order": {"agree": 4, "disagree": 0, "too_close_to_tell": 2}, "mean_difference": 0.0975, "mean_absolute_difference_as_percent_of_the_mean_size": 7.6, "mean_absolute_difference_in_changes_between_members_as_percent_of_their_mean_size": 35.5}, "HSE06-D3 against r²SCAN+rVV10": {"on_each_member's_sign": {"agree": 4, "disagree": 0}, "on_each_pair's_order": {"agree": 5, "disagree": 0, "too_close_to_tell": 1}, "mean_difference": -0.0575, "mean_absolute_difference_as_percent_of_the_mean_size": 4.5, "mean_absolute_difference_in_changes_between_members_as_percent_of_their_mean_size": 25.0}, "ωB97M-V against r²SCAN+rVV10": {"on_each_member's_sign": {"agree": 4, "disagree": 0}, "on_each_pair's_order": {"agree": 4, "disagree": 0, "too_close_to_tell": 2}, "mean_difference": -0.035, "mean_absolute_difference_as_percent_of_the_mean_size": 3.5, "mean_absolute_difference_in_changes_between_members_as_percent_of_their_mean_size": 52.6}}}]}